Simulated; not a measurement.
{"reaction": "Al(CH3CH(CH3)O)(CH3)2 + SiH3N(CH3)2 → Al(CH3CH(CH3)O)(N(CH3)2)(CH3) + SiH3CH3", "what": "Exchange of ligands in the gas: CH3 on Al changes places with N(CH3)2 on the Si of SiH3N(CH3)2.", "abbreviations": {"CH3CH(CH3)O": "isopropoxide"}, "about": "One reaction of two uncharged molecules in the gas. The first is a precursor for atomic layer or chemical vapour deposition, a fragment of one or the product of its earlier exchanges, and the other a co-reactant, etchant, by-product or radical that it may meet. Such reactions run where doses overlap, and are only analogues of those on a surface. The reaction was listed by rule, so the same pair may react faster in another way, and its molecules may never have been made. Each is taken as a monomer, though some, such as BH3 and many of Al's, dimerise. Formulas show which atoms are joined, and no multiple bonds.", "method": {"program": "PySCF 2.15.1, in Gaussian basis sets with density fitting. Elements beyond Kr have scalar-relativistic core potentials, and lighter ones no relativity.", "search": "The learned potential OrbMol-v2 searched each molecule's shapes, conformers and spins. It sought the path from random guesses with the bonds half made, and by drawing the free molecules together, and followed each saddle down on both sides. Isomers of one complex are taken to interconvert freely.", "structures": "The lowest few forms of each molecule and the lowest path's saddles were relaxed in ωB97X-D3(BJ), in def2-TZVP with def2-SVP on C and H. So were that path's intermediates, and the reactants' complex and the deepest one where the potential binds them by over 34 kJ/mol, in one whole spin. That functional also gave the harmonic vibrations (by finite differences), the dipoles, the Mayer bond orders and the Hirshfeld charges, whose free atoms are spherical, spin-restricted Hartree–Fock ones.", "energies": "Single points on those structures in def2-TZVPD, with no counterpoise correction. ωB97M-V is the main method, and each molecule has the spin that is lowest in it. Open shells are unrestricted, and so is a singlet saddle, pair's complex or molecule with a partly filled d shell, where ωB97X-D3(BJ) finds that lower. Those states were tested for stability only in that functional, from which the others start. The d⁰ molecules of Cr, Ru and Os were tested too, unless a doubt says otherwise, but are taken as open shells only where all four functionals prefer that by 8 kJ/mol or more, since exact exchange favours it. Other singlet molecules are restricted and untested. r²SCAN has no exact exchange, and usually puts barriers too low. Spin–orbit coupling is left out, but for the levels of free O, OH and halogen atoms, which are from separate first-order PBE0 runs in our DFT code.", "CCSD(T)": "On restricted Hartree–Fock orbitals with a frozen core, in def2-TZVPP, plus MP2's change on going to def2-QZVPP. It isn't extrapolated to a complete basis. Transition metals' outer s and p shells, and the d shells of Ga to Br and In to I, are correlated in these valence bases with no counterpoise correction, which overbinds their saddles and complexes (by up to 26 kJ/mol, or 39%, in a few tests in MP2).", "thermal_terms": "Ideal gases at 1 bar, of rigid rotors with unscaled harmonic vibrations, each in one conformer. The entropy of modes under about 100 cm⁻¹ is damped by Grimme's formula. All the methods share these terms.", "rates": "Transition-state theory from the free reactants over each saddle, with Eckart's tunnelling. That is in series with their meeting, as hard spheres 5 Å across, and with the products' parting, by detailed balance with such a meeting (or for a single product, with its falling apart at kT/h). They're forward rates, in the limit of high pressure, with any complex in a steady state. An error of 10 kJ/mol changes one eightfold at 300 °C. The shared entropies' error can be tenfold too, and isn't in the spread."}, "known_errors": ["Against measurements on small molecules, ωB97M-V missed three of our five marks. Its reaction enthalpies are off by 7 kJ/mol on average (8%) in 27 cases with no transition metal, which passed, and by 20 (24%) in 14 with one, which missed. Its 16 rates of abstraction are off threefold on average, which passed. Its 12 other rates are off twentyfold, and their changes between like cases by 106%, which missed. The worst are its only two of transition metals: Ti(NMe2)4 with NH3 is ten million times too slow, for no known reason, and Fe(CO)4 with H2, which changes spin, 20,000 times too fast. Its 20 activation energies are off by 7 kJ/mol (42%), which missed. In that order CCSD(T), which lacks that Ti case, is off by 6%, 16%, elevenfold, eightfold and 21%. Four more cases have no calculated rate. Nearly all the rates are of silanes and germanes, and none is of Mo, W, Ru, Rh or Ir, nor of an exchange between centres, a silylation, an addition to an oxo or a transfer of O.", "In 47 random cases with a rate, most of them small, a separate search from other random starts gave one over ten times higher in 1 (2%), by 300,000 times, and over ten times lower in 2.", "DFT refines only the potential's lowest saddle for a stage, unless that fails. "], "molecules": {"Al(CH3CH(CH3)O)(CH3)2": {"spin": "singlet", "reacting_bonds": ["Al–C 1.95 Å, order 1.08"], "charges_e": ["Al +0.61"], "dipole_D": 0.99, "symmetry_number": 1}, "SiH3N(CH3)2": {"spin": "singlet", "reacting_bonds": ["Si–N 1.72 Å, order 1.11"], "charges_e": ["Si +0.34"], "dipole_D": 1.06, "symmetry_number": 1}, "Al(CH3CH(CH3)O)(N(CH3)2)(CH3)": {"spin": "singlet", "reacting_bonds": ["Al–N 1.77 Å, order 1.15"], "charges_e": ["Al +0.60"], "dipole_D": 0.89, "symmetry_number": 1}, "SiH3CH3": {"spin": "singlet", "reacting_bonds": ["Si–C 1.87 Å, order 1.10"], "charges_e": ["Si +0.31"], "dipole_D": 0.83, "symmetry_number": 3}}, "reaction_enthalpy_at_298_K_kJ_mol": {"ωB97M-V": -38.6, "PW6B95-D3(BJ)": -39.9, "PBE0-D3(BJ)": -39.9, "r²SCAN-D4": -42.5, "CCSD(T)": -41.0, "range": "3.9 kJ/mol, 10% of their mean size", "signs": "agree"}, "of_which_zero_point_kJ_mol": 2.3, "reaction_entropy_at_298_K_J_mol_K": -32.2, "ωB97M-V_reaction_free_energy_at_1_bar_kJ_mol": {"100 °C": -26.6, "200 °C": -23.4, "300 °C": -20.1, "400 °C": -16.9}, "paths": [{"whole_spin": "singlet", "tries": 208, "path": "The lowest found. A lower one may exist.", "stages": [{"saddle_between": "the reactants' complex and the products' complex, by descents on the potential, whose saddle is like this one", "imaginary_mode_cm-1": "284i", "enthalpy_over_the_free_reactants_at_298_K_kJ_mol": {"ωB97M-V": 8.8, "PW6B95-D3(BJ)": 5.5, "PBE0-D3(BJ)": 1.9, "r²SCAN-D4": 2.7, "range": "6.9 kJ/mol, of values near zero", "signs": "too near zero to tell"}, "of_which_zero_point_kJ_mol": 11.8, "entropy_at_298_K_J_mol_K": -237.3, "parting": ["Al–C 2.13 Å, order 0.59", "Si–N 1.95 Å, order 0.63"], "forming": ["Al–N 1.90 Å, order 0.66", "Si–C 2.17 Å, order 0.64"], "other_bonds_between_the_two": ["Al–Si 2.74 Å, order 0.18"], "charge_on_the_first_reactants_atoms_e": -0.01, "structure_Å": "Al 0.00 0.00 0.00; C 1.08 0.00 1.62; H 2.12 -0.29 1.39; H 1.13 1.00 2.07; H 0.71 -0.70 2.39; C -0.27 -1.95 -0.80; H -0.85 -2.30 -1.67; H 0.57 -1.41 -1.31; H 0.19 -2.82 -0.32; C 0.31 3.25 -0.61; H 0.01 2.94 0.41; H 0.83 4.21 -0.52; H -0.60 3.40 -1.21; C 1.21 2.19 -1.26; H 2.11 2.07 -0.62; C 1.65 2.60 -2.65; H 2.22 3.55 -2.63; H 2.29 1.82 -3.10; H 0.77 2.74 -3.31; O 0.53 0.95 -1.34; C -2.57 0.52 -1.00; H -2.16 -0.02 -1.86; H -3.65 0.30 -0.92; H -2.44 1.60 -1.19; N -1.88 0.12 0.24; C -2.43 0.84 1.39; H -3.48 0.55 1.56; H -2.39 1.93 1.22; H -1.84 0.60 2.29; Si -2.01 -1.80 0.48; H -1.50 -1.78 1.88; H -3.51 -1.62 0.45; H -2.04 -3.27 0.14"}], "lowest_complexes_found": [{"what": "the reactants' complex", "enthalpy_over_the_free_reactants_at_298_K_kJ_mol": {"ωB97M-V": -109.0, "PW6B95-D3(BJ)": -106.5, "PBE0-D3(BJ)": -108.2, "r²SCAN-D4": -107.6, "range": "2.5 kJ/mol, 2% of their mean size", "signs": "agree"}, "entropy_at_298_K_J_mol_K": -223.3, "parting": ["Al–C 1.96 Å, order 1.14", "Si–N 1.86 Å, order 0.79"], "forming": ["Al–N 1.98 Å, order 0.57", "Si–C 3.97 Å, order 0.00"], "other_bonds_between_the_two": ["O–Si 2.01 Å, order 0.46"], "charge_on_the_first_reactants_atoms_e": -0.06}]}], "rates": {"°C": [100, 200, 300, 400], "log10_rate_constant_cm3_per_molecule_and_s": {"ωB97M-V": [-20.0, -19.5, -19.1, -18.9], "PW6B95-D3(BJ)": [-19.5, -19.1, -18.8, -18.6], "PBE0-D3(BJ)": [-19.0, -18.7, -18.5, -18.3], "r²SCAN-D4": [-19.1, -18.8, -18.6, -18.4], "range": [1.0, 0.8, 0.6, 0.6]}, "ωB97M-V_log10_chance_per_collision": [-10.5, -10.1, -9.7, -9.5], "ωB97M-V_limited_at_300_°C_by": "a saddle", "ωB97M-V_tunnelling_factor_at_the_highest_saddle": [1.1, 1.0, 1.0, 1.0]}, "run_times": ["search over shapes, conformers and spins, with the learned potential OrbMol-v2, 3 runs (8 to 20 atoms): 14 to 70 s each on 4 vCPUs (AMD EPYC, Intel Xeon).", "ωB97X-D3(BJ) relaxations and vibrations, and single points in four functionals, in PySCF, 2 runs (20 to 25 atoms): 726 to 2,154 s each on 8 vCPUs (AMD EPYC).", "ωB97X-D3(BJ) relaxations and vibrations, and single points in four functionals, in PySCF, 2 runs (8 to 13 atoms): 72 to 245 s each on 4 vCPUs (AMD EPYC).", "search over shapes, conformers and spins, with the learned potential OrbMol-v2 (25 atoms): 85 s on 16 vCPUs (AMD EPYC).", "search for a reaction's path, with the learned potential OrbMol-v2, 2 runs (33 atoms): 1,577 to 1,908 s each on 16 vCPUs (AMD EPYC).", "ωB97X-D3(BJ) saddle search and vibrations, and single points in four functionals, in PySCF (33 atoms): 2,754 s on 16 vCPUs (Intel Xeon).", "ωB97X-D3(BJ) relaxation of a complex, its vibrations, and single points in four functionals, in PySCF (33 atoms): 3,699 s on 16 vCPUs (AMD EPYC).", "CCSD(T) in a triple-zeta basis, and MP2 in that and a quadruple-zeta one, in PySCF (20 atoms): 2,099 s on 16 vCPUs (Intel Xeon).", "CCSD(T) in a triple-zeta basis, and MP2 in that and a quadruple-zeta one, in PySCF (13 atoms): 349 s on 8 vCPUs (AMD EPYC).", "CCSD(T) in a triple-zeta basis, and MP2 in that and a quadruple-zeta one, in PySCF (25 atoms): 3,861 s on 32 vCPUs (AMD EPYC).", "CCSD(T) in a triple-zeta basis, and MP2 in that and a quadruple-zeta one, in PySCF (8 atoms): 39 s on 4 vCPUs (AMD EPYC)."]}